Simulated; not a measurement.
{"material": "P2₁/m MoTe₂(001) on Pnma YF₃(010)", "family": "metals on semiconductors and insulators", "design": {"substrate": "YF3", "film": "MoTe2 P2_1/m", "fit": 1}, "method": "One abrupt interface between two stoichiometric slabs in vacuum, at 0 K, with the film strained to the substrate. Indices are on the axes of each space group's standard setting. Each crystal was relaxed beforehand in r²SCAN+rVV10 in VASP. The learned potential PET-MAD ranked its faces and endings, and with D3 chose the arrangement, and but for magnetic metals and some other magnets set the film's thinning and inner displacements and each slab's far face, which DFT holds as they are. r²SCAN+rVV10 in our DFT code (PAW, 480 eV, dipole correction) relaxed up to 6 Å on each side of the interface, and the same atoms of each slab alone, for up to three pairs of endings. The values are those of the pair with the highest work of separation less the cost of its two cuts, which is the potential's less what the bare slabs gain in DFT. Band edges are those of the unstrained bulk crystals in HSE06, plus any spin–orbit shift from r²SCAN in VASP, lined up by the atoms' potentials in each slab's middle, and followed to the interface along any field there.", "check_against_measurements": {"summary": "The barriers were compared with published measurements on 249 pairs, whatever face was measured and with a pair's two barriers related by its measured gap, and were 0.45 eV off for electrons and 0.53 for holes (root mean square), with the largest misses on wide gaps. Their differences between two substrates under one metal beat predicting none, though for electrons only narrowly without the gaps of over 5 eV, but those between two metals on one substrate didn't: they were 0.44 eV off against 0.38, though 70% of those measured at 0.2 eV or more had the right sign. The works were compared with those of 62 pairs, mostly from liquid drops on ceramics or glass and then raised by 28% (the median by which the solid metals' calculated surface energies exceed their liquids' measured surface tensions), and were 0.76 J/m² too high on average, most of all on nitrides, SiC and diamond, and their differences were worse than predicting none (1.04 against 0.54 J/m²). The dipole is unchecked. Where two metals' barriers were calculated to differ by 0.65 eV or more, the measured difference was typically a third of that, so a ranking of metals is the calculation's, and may not hold in real contacts. The 25 electron barriers that were calculated at 0.6 eV or less, with 1.5 eV or more for holes, were 0.5 eV too low on average. About a fifth of the library was added after this comparison: most of its magnets, ordered alloys and semimetals, every crystal of over 24 atoms, and those with Pr, Nd or a noble gas. Eleven electron barriers with those metals, seven of them Cr's, were then 0.77 eV off, or 0.43 without Cr on BN, which was 2.2 eV too low. Three more were stopped unfinished.", "properties": {"electron barrier": {"bar": "missed, with an error in a change of substrate of 0.63 eV, against a bar of 0.40 and 1.31 for predicting no change", "least_change_taken_as_resolved": "0.65 eV"}, "hole barrier": {"bar": "missed, with an error in a change of substrate of 0.80 eV, against a bar of 0.40 and 1.71 for predicting no change", "least_change_taken_as_resolved": "0.8 eV"}}, "failed": {"a barrier's change between two metals on one substrate": "an error of 0.44 eV, against a bar of 0.40 and 0.38 for predicting no change", "work of separation": "an error in a change of 1.04 J/m², against a bar of 0.45 and 0.54 for predicting no change"}}, "known_limit": "Against measurements of liquid metals on crystals with a gap, this method's works of separation did worse than predicting no change. They are those of ideal, clean faces, and can be many times the measured ones, above all on diamond, SiC and nitrides.", "warnings": ["Nothing tests how far the two crystals would react in time, or whether this interface could be grown. Other faces, endings or oxygen contents can give very different values."], "caution": "Some of these results are doubtful; see the notes after them.", "substrate": {"formula": "YF3", "space_group": "Pnma", "lattice_lengths_A": [6.37, 6.835, 4.34], "face": "(010)", "cells_in_the_ending": 1, "outer_planes_before_relaxing": "F₂, Y₂F₂ at 1.3 Å, F₂ at 2.6 Å", "on_the_relaxed_bare_face": "each element's outermost atom lies at a depth of 0.0 Å for F and 1.3 Å for Y", "hse06_gap_eV": 10.31, "r2scan_rvv10_gap_without_spin_orbit_coupling_eV": 8.72, "spin_orbit_coupling_included": true, "bare_ionisation_energy_eV": 10.78, "bare_electron_affinity_eV": 0.47}, "film": {"formula": "MoTe2", "space_group": "P2_1/m", "lattice_lengths_A": [6.331, 3.497, 14.167], "face": "(001)", "cells_in_the_ending": 1, "outer_planes_before_relaxing": "Te, Te at 0.6 Å, Mo₂ at 2.1 Å", "on_the_relaxed_bare_face": "each element's outermost atom lies at a depth of 0.0 Å for Te and 1.9 Å for Mo", "note": "The lattice lengths are the unstrained crystal's, and the bare levels the strained film's.", "bare_work_function_eV": 4.71}, "fit": "5 cells of MoTe₂(001) on 4 of YF₃(010), with [100] along [100], in 110.6 Å² and 252 atoms; the film is strained by +0.6% and −0.7% in the plane and +0.5% along its normal", "values": {"electron_barrier_eV": 4.31, "hole_barrier_eV": 6.01, "work_of_separation_J_per_m2": 0.27, "shortest_distance_across_A": 3.12, "interface_dipole_eV": -0.07}, "standard_errors": {"electron_barrier_eV": 0.02, "hole_barrier_eV": 0.02, "interface_dipole_eV": 0.02, "shortest_distance_across_A": 0.01}, "definitions": {"electron_barrier_eV": "The substrate's conduction edge less the Fermi level.", "hole_barrier_eV": "The Fermi level less the substrate's valence edge.", "work_of_separation_J_per_m2": "The energy to part the interface into two relaxed slabs, with the film still strained.", "shortest_distance_across_A": "The shortest distance between an atom of the substrate and one of the film.", "interface_dipole_eV": "How far joining raises the film's levels against the substrate's, from where a common vacuum level puts them.", "standard_errors": "Rough allowances for tied endings, a field in a slab, charge in r²SCAN's bands or a semimetal's gap on the k-mesh. They aren't statistical, and leave out the method's own error."}, "search": ["the learned potential PET-MAD, with D3's dispersion, relaxed 32 placings of 2 pairs of endings, and has a work of separation of 0.26 J/m² for this one", "YF₃ ends, before relaxing and in one cell of its face, in F₂, Y₂F₂ at 1.3 Å, F₂ at 2.6 Å", "MoTe₂ ends, before relaxing and in one cell of its face, in Te, Te at 0.6 Å, Mo₂ at 2.1 Å"], "other_endings": ["in the same DFT with MoTe₂ ending in another arrangement of the same planes, which ranks 0.00 J/m² behind: electron barrier 4.35 eV, hole barrier 5.97 eV, dipole −0.11 eV and work of separation 0.27 J/m², with a bare work function of 4.71 eV for MoTe₂ and Te–F nearest across (its joined cell's furthest atom, of Te, moved 0.52 Å)", "another pair of endings ties with the first, in this ranking or in the potential's alone, so its values could have come first"], "bonding": "shortest distance across 3.12 Å (Te–F, the film's atom first); contacts within 1.17 times their covalent radii and 0.7 Å of both atoms' shortest: none", "structure": {"cell_A": [[0.0, 6.37, 0.0], [-17.358, 0.0, 0.0], [0.0, 0.0, 48.0]], "symbols": "F F Y Y F F F F F F Y Y F F F F F F Y Y F F F F F F Y Y F F F F F F Y Y F F F F F F Y Y F F F F F F Y Y F F F F F F Y Y F F F F F F Y Y F F F F F F Y Y F F F F F F Y Y F F F F F F Y Y F F F F F F Y Y F F F F F F Y Y F F F F F F Y Y F F F F F F Y Y F F F F F F Y Y F F F F F F Y Y F F F F F F Y Y F F F F F F Y Y F F F F F F Y Y F F F F F F Y Y F F F F F F Y Y F F F F F F Y Y F F F F Te Te Mo Mo Te Te Te Te Mo Mo Te Te Te Te Mo Mo Te Te Te Te Mo Mo Te Te Te Te Mo Mo Te Te Te Te Mo Mo Te Te Te Te Mo Mo Te Te Te Te Mo Mo Te Te Te Te Mo Mo Te Te Te Te Mo Mo Te Te", "substrate_atoms": 192, "positions_from_the_learned_potential_A": [[-10.25, 4.19, 7.39], [-9.28, 1.01, 7.39], [-9.02, 5.56, 8.66], [-10.51, 2.38, 8.66], [-12.57, 3.32, 8.62], [-11.29, 0.13, 8.62], [-9.23, 1.05, 9.98], [-10.3, 4.24, 9.98], [-12.5, 5.33, 10.81], [-11.37, 2.14, 10.81], [-12.75, 0.84, 12.1], [-11.13, 4.02, 12.1], [-9.05, 3.05, 12.11], [-10.48, 6.23, 12.11], [-11.36, 2.13, 13.39], [-12.51, 5.31, 13.39], [-10.34, 4.24, 14.26], [-9.19, 1.06, 14.26], [-8.95, 5.54, 15.53], [-10.58, 2.35, 15.53], [-12.65, 3.32, 15.53], [-11.22, 0.13, 15.53], [-9.19, 1.06, 16.81], [-10.34, 4.24, 16.81], [-12.51, 5.31, 17.67], [-11.36, 2.13, 17.67], [-12.75, 0.83, 18.95], [-11.12, 4.02, 18.95], [-9.05, 3.05, 18.95], [-10.48, 6.24, 18.95], [-11.36, 2.13, 20.23], [-12.51, 5.31, 20.23], [-10.34, 4.24, 21.09], [-9.19, 1.06, 21.09], [-8.95, 5.53, 22.36], [-10.58, 2.34, 22.36], [-12.65, 3.32, 22.37], [-11.22, 0.13, 22.38], [-9.2, 1.04, 23.68], [-10.32, 4.22, 23.68], [-12.47, 5.3, 24.5], [-11.39, 2.12, 24.5], [-12.69, 0.8, 25.79], [-11.2, 3.98, 25.81], [-9.11, 3.07, 25.9], [-10.41, 6.21, 25.86], [-11.42, 2.11, 27.06], [-12.47, 5.35, 27.06], [-5.91, 4.19, 7.39], [-4.94, 1.01, 7.39], [-4.68, 5.56, 8.66], [-6.17, 2.38, 8.66], [-8.23, 3.32, 8.62], [-6.95, 0.13, 8.62], [-4.89, 1.05, 9.98], [-5.96, 4.24, 9.98], [-8.16, 5.33, 10.81], [-7.03, 2.14, 10.81], [-8.41, 0.84, 12.1], [-6.79, 4.02, 12.1], [-4.71, 3.05, 12.11], [-6.14, 6.23, 12.11], [-7.02, 2.13, 13.39], [-8.17, 5.31, 13.39], [-6.0, 4.24, 14.26], [-4.85, 1.06, 14.26], [-4.61, 5.54, 15.53], [-6.24, 2.35, 15.53], [-8.31, 3.32, 15.53], [-6.88, 0.13, 15.53], [-4.85, 1.06, 16.81], [-6.0, 4.24, 16.81], [-8.17, 5.31, 17.67], [-7.02, 2.13, 17.67], [-8.41, 0.83, 18.95], [-6.78, 4.02, 18.95], [-4.71, 3.05, 18.95], [-6.14, 6.24, 18.95], [-7.02, 2.13, 20.23], [-8.17, 5.31, 20.23], [-6.0, 4.24, 21.09], [-4.85, 1.06, 21.09], [-4.61, 5.53, 22.36], [-6.24, 2.35, 22.36], [-8.31, 3.32, 22.38], [-6.88, 0.13, 22.38], [-4.86, 1.05, 23.68], [-5.99, 4.23, 23.68], [-8.13, 5.32, 24.51], [-7.06, 2.14, 24.51], [-8.36, 0.82, 25.8], [-6.84, 4.01, 25.81], [-4.78, 3.08, 25.89], [-6.05, 6.23, 25.87], [-7.08, 2.15, 27.07], [-8.09, 5.41, 27.08], [-1.57, 4.19, 7.39], [-0.6, 1.01, 7.39], [-0.34, 5.56, 8.66], [-1.83, 2.38, 8.66], [-3.89, 3.32, 8.62], [-2.61, 0.13, 8.62], [-0.55, 1.05, 9.98], [-1.62, 4.24, 9.98], [-3.82, 5.33, 10.81], [-2.69, 2.14, 10.81], [-4.07, 0.84, 12.1], [-2.45, 4.02, 12.1], [-0.37, 3.05, 12.11], [-1.8, 6.23, 12.11], [-2.68, 2.13, 13.39], [-3.83, 5.31, 13.39], [-1.66, 4.24, 14.26], [-0.51, 1.06, 14.26], [-0.27, 5.54, 15.53], [-1.9, 2.35, 15.53], [-3.97, 3.32, 15.53], [-2.54, 0.13, 15.53], [-0.51, 1.06, 16.81], [-1.66, 4.24, 16.81], [-3.83, 5.31, 17.67], [-2.68, 2.13, 17.67], [-4.07, 0.83, 18.95], [-2.44, 4.02, 18.95], [-0.37, 3.05, 18.95], [-1.8, 6.24, 18.95], [-2.68, 2.13, 20.23], [-3.83, 5.31, 20.23], [-1.66, 4.24, 21.09], [-0.51, 1.06, 21.09], [-0.27, 5.53, 22.36], [-1.9, 2.35, 22.36], [-3.97, 3.32, 22.37], [-2.54, 0.13, 22.38], [-0.51, 1.04, 23.67], [-1.65, 4.23, 23.68], [-3.79, 5.32, 24.52], [-2.71, 2.14, 24.52], [-4.0, 0.82, 25.8], [-2.49, 4.01, 25.82], [-0.43, 3.05, 25.87], [-1.72, 6.25, 25.86], [-2.77, 2.18, 27.09], [-3.71, 5.4, 27.1], [-14.59, 4.19, 7.39], [-13.62, 1.01, 7.39], [-13.36, 5.56, 8.66], [-14.85, 2.38, 8.66], [-16.91, 3.32, 8.62], [-15.63, 0.13, 8.62], [-13.57, 1.05, 9.98], [-14.64, 4.24, 9.98], [-16.84, 5.33, 10.81], [-15.71, 2.14, 10.81], [-17.09, 0.84, 12.1], [-15.47, 4.02, 12.1], [-13.39, 3.05, 12.11], [-14.82, 6.23, 12.11], [-15.7, 2.13, 13.39], [-16.85, 5.31, 13.39], [-14.68, 4.24, 14.26], [-13.53, 1.06, 14.26], [-13.29, 5.54, 15.53], [-14.92, 2.35, 15.53], [-16.99, 3.32, 15.53], [-15.56, 0.13, 15.53], [-13.53, 1.06, 16.81], [-14.68, 4.24, 16.81], [-16.85, 5.31, 17.67], [-15.7, 2.13, 17.67], [-17.09, 0.83, 18.95], [-15.46, 4.02, 18.95], [-13.39, 3.05, 18.95], [-14.82, 6.24, 18.95], [-15.7, 2.13, 20.23], [-16.85, 5.31, 20.23], [-14.68, 4.24, 21.09], [-13.53, 1.06, 21.09], [-13.29, 5.53, 22.36], [-14.92, 2.34, 22.36], [-16.99, 3.32, 22.37], [-15.56, 0.13, 22.38], [-13.54, 1.04, 23.67], [-14.67, 4.22, 23.68], [-16.81, 5.3, 24.51], [-15.73, 2.13, 24.51], [-17.02, 0.8, 25.8], [-15.52, 3.99, 25.81], [-13.45, 3.04, 25.88], [-14.76, 6.24, 25.86], [-15.79, 2.15, 27.08], [-16.77, 5.35, 27.08], [-7.87, 6.37, 40.61], [-9.61, 3.16, 40.03], [-9.61, 0.67, 38.65], [-7.88, 4.74, 38.46], [-7.88, 2.26, 37.11], [-9.61, 5.42, 36.51], [-9.65, 2.82, 33.72], [-7.88, 6.05, 33.15], [-7.89, 2.18, 31.8], [-9.63, 4.5, 31.61], [-9.58, 0.63, 30.16], [-7.87, 3.81, 29.69], [-11.34, 6.37, 40.61], [-13.08, 3.16, 40.03], [-13.08, 0.67, 38.65], [-11.35, 4.74, 38.46], [-11.35, 2.26, 37.11], [-13.08, 5.42, 36.51], [-13.12, 2.85, 33.62], [-11.38, 6.08, 33.09], [-11.34, 2.2, 31.71], [-13.06, 4.53, 31.51], [-13.06, 0.65, 30.09], [-11.3, 3.87, 29.61], [-14.82, 6.37, 40.61], [-16.55, 3.16, 40.03], [-16.55, 0.67, 38.65], [-14.82, 4.74, 38.46], [-14.82, 2.26, 37.11], [-16.56, 5.42, 36.51], [-16.56, 2.85, 33.6], [-14.85, 6.08, 32.99], [-14.82, 2.21, 31.63], [-16.6, 4.5, 31.46], [-16.59, 0.64, 30.09], [-14.8, 3.9, 29.54], [-0.93, 6.37, 40.61], [-2.67, 3.16, 40.03], [-2.67, 0.67, 38.65], [-0.93, 4.74, 38.46], [-0.93, 2.26, 37.11], [-2.67, 5.42, 36.51], [-2.64, 2.83, 33.69], [-0.94, 6.07, 33.04], [-0.97, 2.19, 31.67], [-2.68, 4.47, 31.53], [-2.72, 0.61, 30.15], [-0.99, 3.83, 29.53], [-4.4, 6.37, 40.61], [-6.14, 3.16, 40.03], [-6.14, 0.67, 38.65], [-4.41, 4.74, 38.46], [-4.4, 2.26, 37.11], [-6.14, 5.42, 36.51], [-6.13, 2.81, 33.75], [-4.39, 6.04, 33.13], [-4.41, 2.17, 31.78], [-6.13, 4.47, 31.63], [-6.15, 0.59, 30.24], [-4.46, 3.78, 29.64]], "relaxed_positions_A": [[-10.25, 4.19, 7.39], [-9.28, 1.01, 7.39], [-9.02, 5.56, 8.66], [-10.51, 2.38, 8.66], [-12.57, 3.32, 8.62], [-11.29, 0.13, 8.62], [-9.23, 1.05, 9.98], [-10.3, 4.24, 9.98], [-12.5, 5.33, 10.81], [-11.37, 2.14, 10.81], [-12.75, 0.84, 12.1], [-11.13, 4.02, 12.1], [-9.05, 3.05, 12.11], [-10.48, 6.23, 12.11], [-11.36, 2.13, 13.39], [-12.51, 5.31, 13.39], [-10.34, 4.24, 14.26], [-9.19, 1.06, 14.26], [-8.95, 5.54, 15.53], [-10.58, 2.35, 15.53], [-12.65, 3.32, 15.53], [-11.22, 0.13, 15.53], [-9.19, 1.06, 16.81], [-10.34, 4.24, 16.81], [-12.51, 5.31, 17.67], [-11.36, 2.13, 17.67], [-12.75, 0.83, 18.95], [-11.12, 4.02, 18.95], [-9.05, 3.05, 18.95], [-10.48, 6.24, 18.95], [-11.36, 2.13, 20.23], [-12.51, 5.31, 20.23], [-10.34, 4.24, 21.09], [-9.19, 1.06, 21.09], [-8.96, 5.54, 22.37], [-10.57, 2.35, 22.36], [-12.64, 3.32, 22.36], [-11.22, 0.13, 22.36], [-9.21, 1.04, 23.67], [-10.32, 4.22, 23.67], [-12.47, 5.3, 24.47], [-11.41, 2.12, 24.47], [-12.69, 0.78, 25.8], [-11.2, 3.97, 25.79], [-9.12, 3.06, 25.87], [-10.41, 6.2, 25.85], [-11.41, 2.11, 27.02], [-12.47, 5.33, 27.03], [-5.91, 4.19, 7.39], [-4.94, 1.01, 7.39], [-4.68, 5.56, 8.66], [-6.17, 2.38, 8.66], [-8.23, 3.32, 8.62], [-6.95, 0.13, 8.62], [-4.89, 1.05, 9.98], [-5.96, 4.24, 9.98], [-8.16, 5.33, 10.81], [-7.03, 2.14, 10.81], [-8.41, 0.84, 12.1], [-6.79, 4.02, 12.1], [-4.71, 3.05, 12.11], [-6.14, 6.23, 12.11], [-7.02, 2.13, 13.39], [-8.17, 5.31, 13.39], [-6.0, 4.24, 14.26], [-4.85, 1.06, 14.26], [-4.61, 5.54, 15.53], [-6.24, 2.35, 15.53], [-8.31, 3.32, 15.53], [-6.88, 0.13, 15.53], [-4.85, 1.06, 16.81], [-6.0, 4.24, 16.81], [-8.17, 5.31, 17.67], [-7.02, 2.13, 17.67], [-8.41, 0.83, 18.95], [-6.78, 4.02, 18.95], [-4.71, 3.05, 18.95], [-6.14, 6.24, 18.95], [-7.02, 2.13, 20.23], [-8.17, 5.31, 20.23], [-6.0, 4.24, 21.09], [-4.85, 1.06, 21.09], [-4.62, 5.54, 22.37], [-6.23, 2.35, 22.36], [-8.3, 3.33, 22.36], [-6.88, 0.14, 22.36], [-4.86, 1.05, 23.67], [-5.99, 4.23, 23.66], [-8.12, 5.32, 24.48], [-7.07, 2.13, 24.48], [-8.35, 0.81, 25.8], [-6.85, 4.0, 25.78], [-4.78, 3.07, 25.84], [-6.05, 6.22, 25.84], [-7.07, 2.15, 27.03], [-8.08, 5.38, 27.04], [-1.57, 4.19, 7.39], [-0.6, 1.01, 7.39], [-0.34, 5.56, 8.66], [-1.83, 2.38, 8.66], [-3.89, 3.32, 8.62], [-2.61, 0.13, 8.62], [-0.55, 1.05, 9.98], [-1.62, 4.24, 9.98], [-3.82, 5.33, 10.81], [-2.69, 2.14, 10.81], [-4.07, 0.84, 12.1], [-2.45, 4.02, 12.1], [-0.37, 3.05, 12.11], [-1.8, 6.23, 12.11], [-2.68, 2.13, 13.39], [-3.83, 5.31, 13.39], [-1.66, 4.24, 14.26], [-0.51, 1.06, 14.26], [-0.27, 5.54, 15.53], [-1.9, 2.35, 15.53], [-3.97, 3.32, 15.53], [-2.54, 0.13, 15.53], [-0.51, 1.06, 16.81], [-1.66, 4.24, 16.81], [-3.83, 5.31, 17.67], [-2.68, 2.13, 17.67], [-4.07, 0.83, 18.95], [-2.44, 4.02, 18.95], [-0.37, 3.05, 18.95], [-1.8, 6.24, 18.95], [-2.68, 2.13, 20.23], [-3.83, 5.31, 20.23], [-1.66, 4.24, 21.09], [-0.51, 1.06, 21.09], [-0.28, 5.54, 22.37], [-1.89, 2.35, 22.37], [-3.96, 3.33, 22.36], [-2.55, 0.14, 22.36], [-0.52, 1.04, 23.66], [-1.65, 4.23, 23.66], [-3.78, 5.33, 24.49], [-2.72, 2.14, 24.48], [-4.0, 0.82, 25.8], [-2.5, 4.0, 25.8], [-0.44, 3.04, 25.83], [-1.72, 6.25, 25.84], [-2.77, 2.19, 27.06], [-3.72, 5.38, 27.06], [-14.59, 4.19, 7.39], [-13.62, 1.01, 7.39], [-13.36, 5.56, 8.66], [-14.85, 2.38, 8.66], [-16.91, 3.32, 8.62], [-15.63, 0.13, 8.62], [-13.57, 1.05, 9.98], [-14.64, 4.24, 9.98], [-16.84, 5.33, 10.81], [-15.71, 2.14, 10.81], [-17.09, 0.84, 12.1], [-15.47, 4.02, 12.1], [-13.39, 3.05, 12.11], [-14.82, 6.23, 12.11], [-15.7, 2.13, 13.39], [-16.85, 5.31, 13.39], [-14.68, 4.24, 14.26], [-13.53, 1.06, 14.26], [-13.29, 5.54, 15.53], [-14.92, 2.35, 15.53], [-16.99, 3.32, 15.53], [-15.56, 0.13, 15.53], [-13.53, 1.06, 16.81], [-14.68, 4.24, 16.81], [-16.85, 5.31, 17.67], [-15.7, 2.13, 17.67], [-17.09, 0.83, 18.95], [-15.46, 4.02, 18.95], [-13.39, 3.05, 18.95], [-14.82, 6.24, 18.95], [-15.7, 2.13, 20.23], [-16.85, 5.31, 20.23], [-14.68, 4.24, 21.09], [-13.53, 1.06, 21.09], [-13.3, 5.53, 22.36], [-14.91, 2.35, 22.37], [-16.98, 3.32, 22.36], [-15.56, 0.14, 22.36], [-13.55, 1.04, 23.66], [-14.66, 4.22, 23.67], [-16.8, 5.31, 24.48], [-15.74, 2.13, 24.48], [-17.01, 0.79, 25.79], [-15.52, 3.98, 25.8], [-13.46, 3.03, 25.86], [-14.76, 6.22, 25.84], [-15.79, 2.15, 27.04], [-16.78, 5.33, 27.04], [-7.88, 6.57, 40.84], [-9.62, 3.36, 40.27], [-9.62, 0.88, 38.89], [-7.89, 4.95, 38.69], [-7.89, 2.46, 37.34], [-9.62, 5.62, 36.74], [-9.65, 2.81, 33.77], [-7.89, 6.04, 33.21], [-7.88, 2.16, 31.85], [-9.61, 4.48, 31.65], [-9.59, 0.59, 30.24], [-7.88, 3.8, 29.73], [-11.36, 6.57, 40.84], [-13.09, 3.36, 40.27], [-13.09, 0.88, 38.89], [-11.36, 4.95, 38.69], [-11.36, 2.46, 37.34], [-13.1, 5.62, 36.74], [-13.12, 2.84, 33.69], [-11.38, 6.07, 33.13], [-11.34, 2.18, 31.77], [-13.09, 4.5, 31.55], [-13.07, 0.62, 30.16], [-11.31, 3.86, 29.66], [-14.83, 6.57, 40.84], [-16.57, 3.36, 40.27], [-16.56, 0.88, 38.89], [-14.83, 4.95, 38.69], [-14.83, 2.46, 37.34], [-16.57, 5.62, 36.74], [-16.56, 2.84, 33.67], [-14.84, 6.08, 33.08], [-14.84, 2.19, 31.71], [-16.57, 4.49, 31.52], [-16.59, 0.61, 30.16], [-14.81, 3.87, 29.58], [-0.94, 6.57, 40.84], [-2.68, 3.36, 40.27], [-2.68, 0.88, 38.89], [-0.95, 4.95, 38.69], [-0.94, 2.46, 37.34], [-2.68, 5.62, 36.74], [-2.66, 2.82, 33.74], [-0.93, 6.06, 33.1], [-0.96, 2.17, 31.75], [-2.69, 4.46, 31.59], [-2.72, 0.58, 30.23], [-0.98, 3.83, 29.6], [-4.41, 6.57, 40.84], [-6.15, 3.36, 40.27], [-6.15, 0.88, 38.89], [-4.42, 4.95, 38.69], [-4.42, 2.46, 37.34], [-6.15, 5.62, 36.74], [-6.14, 2.8, 33.81], [-4.4, 6.03, 33.18], [-4.43, 2.15, 31.83], [-6.15, 4.46, 31.67], [-6.15, 0.56, 30.27], [-4.46, 3.78, 29.69]], "largest_force_eV_per_A": 0.035}, "notes_on_the_results": {"warnings": ["MoTe₂ has few states at its Fermi level, which its faces, strain or doping can therefore move, and it's calculated without spin–orbit coupling."]}, "run_times": ["structure search with the learned potential PET-MAD and D3 (252 atoms): 474 s on 16 vCPUs (AMD EPYC).", "r²SCAN+rVV10 potentials and edges of a bulk crystal in our DFT code (16 atoms): 5 s on 16 vCPUs (AMD EPYC).", "HSE06 band edges of a bulk crystal in our DFT code (16 atoms): 9 s on 16 vCPUs (Intel Xeon).", "r²SCAN+rVV10 relaxation of a slab in our DFT code, 2 runs (252 atoms): 2,650 to 3,280 s each on 60 vCPUs (Intel Xeon).", "r²SCAN+rVV10 single point of a slab in our DFT code, 2 runs (252 atoms): 255 to 264 s each on 60 vCPUs (AMD EPYC).", "r²SCAN+rVV10 relaxation of a slab in our DFT code, 3 runs (60 to 192 atoms): 73 to 749 s each on 16 vCPUs (AMD EPYC, Intel Xeon).", "r²SCAN+rVV10 single point of a slab in our DFT code, 3 runs (60 to 192 atoms): 70 to 314 s each on 16 vCPUs (AMD EPYC, Intel Xeon)."]}